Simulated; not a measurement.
{"formula": "TlPb4Sb3O13", "space_group": "R3m", "property": "band gap", "method": {"name": "HSE06, without phonons or spin–orbit coupling, but for the values that name the coupling", "program": "dft", "known_error": "In our tests on 31 oxides and halides of Zn, Cd, Ga, In, Ge, Sn or Sb, HSE06's gap was nearly always narrower than the measured one, by 0.55 eV on average."}, "notes": ["HSE06's band edges were sought on its k-mesh, at points where the ground state's bands lie at or near their edges, and where its own levels pointed to a narrower gap. So a place that symmetry doesn't fix is usually taken from those bands, and is only rough.", "The change that spin–orbit coupling makes to the gap is from HSE06 made self-consistent with it.", "Coordinates of k are in the reciprocal axes of the conventional cell."], "values": {"band_gap_eV": 2.32, "gap_type": "indirect", "valence_top_at": "near k = (0.2, 0, 1.4)", "conduction_bottom_at": "Γ", "least_direct_gap_eV": 2.45, "least_direct_gap_at": "Γ", "band_gap_with_spin_orbit_eV": 2.2, "least_direct_gap_with_spin_orbit_eV": 2.34}, "structure": {"cell": {"a": 7.558, "c": 18.533}, "sites": [["Tl", "3a", 0, 0, -0.0001], ["Pb", "3a", 0, 0, 0.4975], ["Pb", "9b", 0.1677, 0.8323, 0.3343], ["Sb", "9b", 0.1663, 0.8337, 0.8337], ["O", "3a", 0, 0, 0.6197], ["O", "9b", 0.1311, 0.8689, 0.1819], ["O", "9b", 0.147, 0.853, 0.9381], ["O", "9b", 0.1839, 0.8161, 0.7283], ["O", "9b", 0.203, 0.797, 0.4858]], "relaxed_in": "r²SCAN", "starting_structure": "a guess, made by putting other elements into another crystal's structure, and relaxing or resizing it with learned potentials"}, "ground_state": {"method": "r²SCAN", "program": "dft", "energy_above_hull_meV_per_atom": 0, "band_gap_eV": 1.7, "band_gap_with_spin_orbit_eV": 1.59, "magnetic_order": "none"}, "run_times": {"this_property": ["HSE06 single point with band energies, 2 runs (21 atoms): 44 s (16 k-points, bands at 2 k-points) and 68 s (3×3×3 k-mesh, bands at 4 k-points) on 16 vCPUs (Intel Xeon).", "HSE06+SOC single point with band energies (21 atoms, 16 k-points, bands at 2 k-points): 3.4 min on 32 vCPUs (Intel Xeon).", "Together these used 2.3 vCPU-hours."]}}